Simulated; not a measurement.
{"property": "how strain changes a point defect's energies", "host": "α-quartz", "formula": "SiO2", "defect": "Zr on a site of Si paired with an interstitial Na", "symbol": "Zr_Si–Na_i", "method": "Plane-wave PAW DFT, in a supercell of 144 sites with one k-point away from Γ, Gaussian smearing of 0.01 eV and no symmetry, at 0 K and without vibrations, dispersion or spin–orbit coupling. Each charge starts from its own lowest site, structure and spin, which a search of many sites, rebonded shapes and random moves had found in r²SCAN and HSE06, without strain and with an older build. HSE06 relaxed the atoms to 0.005 eV/Å without strain, and to 0.01 at each strain of the series. DD-r²SCAN and r²SCAN each moved the atoms again, without strain. Each method has its own lattice and elastic constants, and its cutoff's middle is 510 eV in HSE06, 570 eV in DD-r²SCAN and 570 eV in r²SCAN. DD-r²SCAN is a dielectric-dependent global hybrid on r²SCAN, whose 41.7% of exact exchange is the inverse of r²SCAN's optical permittivity. G₀W₀ gives only the slope of the host's gap, on r²SCAN's orbitals and lattice and among 4×4×2 k-points, and warned that its gap or screening isn't converged. Each relaxed cell was searched for lower electronic states. A strained one starts from the unstrained structure and magnetic order, so another form may come lower under strain. Dipoles come from the stress less the perfect supercell's, averaged over the defect's own symmetry. Charged formation energies have Kumagai and Oba's correction, with r²SCAN's static permittivity and its slope in the strain. Their dipoles take the band edge's own slope, in place of the program's estimated offset.", "known_error": "Against measurements, and as a share of their mean size, HSE06 missed the volumes of 12 dopants in Si, Ge, GaAs and diamond by 20% on average, the pressure shifts of 16 levels in Si, Ge, GaAs and InP by 19%, and the traceless dipoles of 6 defects in Si and diamond by 26%, with every clear sign right. Most of those levels' shifts are largely the band's own. No other host was checked, and so no oxide or nitride.", "definitions": "Strain and stress are positive in tension. The conventional cell's a lies along x and its b in the plane of x and y, and tensors are listed as xx, yy, zz, yz, xz and xy. The elastic dipole is minus the formation energy's slope in the strain, with the atoms' chemical potentials fixed. The relaxation volume is that energy's slope in the pressure, where 1 Å³ is 6.24 meV/GPa. It's the crystal's change of volume at a fixed number of sites. An atom's listed neighbours are only its nearest, and may leave out bonds that are over about a tenth longer. A charged defect's values depend on where its electrons go, and have the Fermi level tied to the valence band's top unless they name the conduction band. Where a strain splits either edge, dipoles and slopes take its mean, while the series takes the highest valence state and the lowest conduction one. Under biaxial strain the crystal is a film on the named plane with a free face, and under uniaxial stress a bar along the named direction with free sides, both by linear elasticity. Slopes are for the printed orientation under each equivalent plane or direction. The series takes at each sign the one that lowers the energy most, as if the defect could turn. The values hold only for the printed form and its copies under the host's symmetry. Any form on an unlike site or along an unlike bond wasn't strained, though it can lie close in energy and have slopes of the other sign.", "notes": ["In this host relaxation volumes, and the slopes that follow from them, can depend on the supercell's size. In r²SCAN a larger supercell changed 5 of 14 tested states' relaxation volumes in this host by 12 to 26%.", "A charged state's volume from the pressure series' energies is rough in this host. A level that involves a strongly relaxed state can depend on the cell. ", "By the search it can also take the charge -1, at which it wasn't strained."], "host_crystal": {"space_group": "P3_221", "a_b_c_Å": {"HSE06": [4.982, 4.982, 5.467], "DD-r²SCAN": [4.904, 4.904, 5.392], "r²SCAN": [4.919, 4.919, 5.416]}, "volume_per_atom_Å3": {"HSE06": 13.06, "DD-r²SCAN": 12.48, "r²SCAN": 12.61}, "bulk_modulus_GPa": {"HSE06": 32, "DD-r²SCAN": 36, "r²SCAN": 38}, "elastic_constants_in_HSE06_GPa": {"C11": 87, "C12": -3, "C13": 7, "C14": 20, "C24": -20, "C33": 94, "C44": 55, "C56": 20, "C66": 45}, "band_gap_eV": {"HSE06": 7.7, "DD-r²SCAN": 10.63, "r²SCAN": 6.61}, "gap_under_pressure_meV_per_GPa": {"HSE06": 105.0, "DD-r²SCAN": 129.0, "r²SCAN": 93.1, "G₀W₀": 77.2}, "dipole_to_add_per_unit_charge_for_the_conduction_band_in_HSE06_eV": [3.5, 3.5, 3.0, 0.0, 0.0, 0.0]}, "states": [{"charge": 1, "net_spin_μB": 0, "structure_in_HSE06": {"point_group_within_0.1_Å": "1", "in_words": "One Zr has 4 O at 1.91 to 1.97 Å, and lies 0.56 Å from a site of Si, which in the perfect crystal has 4 neighbours at a mean 1.61 Å. One Na lies between the sites, with 4 O at 2.20 to 2.38 Å, 2 O at 2.60 to 2.61 Å, 3 Si at 2.85 to 2.98 Å and 1 Zr at 3.11 Å. One O lies between the sites, with 1 Si at 1.61 Å and 1 Zr at 1.91 Å. A site of O, which in the perfect crystal has 2 neighbours at a mean 1.61 Å, is empty, with 1 Zr at 1.32 Å and 1 Si at 1.97 Å from its middle. The host's other largest moves are O by 0.67 Å, O by 0.63 Å, O by 0.42 Å and O by 0.42 Å.", "nearest_atoms_Å": ["Zr -0.41 -0.61 -0.20", "Na 2.64 -0.64 -0.80", "O -1.42 0.71 0.75", "Si -1.09 1.92 1.76", "O -1.41 -1.98 -1.09", "O 0.75 0.28 -1.50", "O 1.07 -1.40 0.82", "O 4.51 -1.79 -0.91", "O 4.33 0.39 0.45", "O 2.89 -2.21 -2.85", "O 2.88 1.09 -2.74", "O -1.90 1.62 3.12", "Si 5.42 -0.65 -0.17", "Si 1.43 1.58 -2.20", "Si 4.14 -2.89 -2.05", "O -1.99 -2.72 -3.51"]}, "Bader_charges_and_volumes_in_HSE06": "Zr +2.71 e and 12.0 Å³; Na +0.89 e and 8.3 Å³; O -1.48 e and 17.8 Å³; the perfect host's O -1.68 e and 18.2 Å³; the perfect host's Si +3.35 e and 2.7 Å³", "elastic_dipole_eV": {"HSE06": [2.8, 13.8, 3.8, 1.4, 0.6, -2.4], "DD-r²SCAN": [3.9, 15.4, 4.8, 1.5, 1.1, -3.0], "r²SCAN": [4.9, 14.9, 5.5, 1.3, 1.3, -3.0]}, "relaxation_volume_Å3": {"HSE06": 35.2, "DD-r²SCAN": 36.8, "r²SCAN": 36.5}, "relaxation_volume_with_the_Fermi_level_at_the_conduction_band_Å3": {"HSE06": 52.0, "DD-r²SCAN": 57.4, "r²SCAN": 51.4}, "slopes_of_the_formation_energy": {"meV_per_%_of_biaxial_strain": {"(0 0 1)": {"HSE06": -161, "DD-r²SCAN": -185, "r²SCAN": -185}}, "meV_per_%_of_strain_under_uniaxial_stress": {"[1 0 0]": {"HSE06": -15, "DD-r²SCAN": -7, "r²SCAN": -14}, "[1 1 0]": {"HSE06": -84, "DD-r²SCAN": -81, "r²SCAN": -74}, "[0 1 0]": {"HSE06": -131, "DD-r²SCAN": -148, "r²SCAN": -144}}}}], "agreement_of_the_methods": "Each of the defect's volumes and slopes has 3 methods. Of the 6 that aren't close to zero, they agree on every sign, and their range is a median 12% of the largest size.", "series_in_HSE06": {"hydrostatic_pressure": {"volume_change_%": [-1.5, 0.0, 1.5], "pressure_GPa": [0.52, 0.0, -0.45], "band_gap_eV": [7.754, 7.702, 7.649], "charge_+1": {"change_in_formation_energy_meV": [112, 0, -97], "the_same_at_the_conduction_band_meV": [163, 0, -150], "mean_distance_from_Zr_to_its_4_nearest_O_Å": [1.937, 1.937, 1.938], "mean_distance_from_Na_to_its_4_nearest_O_Å": [2.275, 2.282, 2.289]}}, "biaxial_strain_on_(0 0 1)": {"strain_%": [-2.0, -1.0, 0.0, 1.0, 2.0], "stress_GPa": [-1.82, -0.88, 0.0, 0.78, 1.53], "volume_change_per_unit_strain": 1.85, "band_gap_eV": [7.834, 7.768, 7.702, 7.633, 7.55], "rise_of_the_valence_top_beyond_its_mean_slope_meV": [-1, -1, 0, 4, 21], "charge_+1": {"change_in_formation_energy_meV": [351, 169, 0, -150, -263], "the_same_at_the_conduction_band_meV": [483, 235, 0, -219, -416], "mean_distance_from_Zr_to_its_4_nearest_O_Å": [1.935, 1.937, 1.937, 1.939, 1.939], "mean_distance_from_Na_to_its_4_nearest_O_Å": [2.263, 2.273, 2.282, 2.29, 2.298]}}, "uniaxial_stress_along_[1 0 0]_unless_another_is_named": {"strain_%": [-1.0, 0.0, 1.0], "stress_GPa": [-0.8, 0.0, 0.8], "volume_change_per_unit_strain": 0.89, "band_gap_eV": [7.733, 7.702, 7.657], "rise_of_the_valence_top_beyond_its_mean_slope_meV": [0, 0, 13], "charge_+1": {"direction": ["[1 0 0]", null, "[0 1 0]"], "change_in_formation_energy_meV": [18, 0, -119], "the_same_at_the_conduction_band_meV": [49, 0, -164], "mean_distance_from_Zr_to_its_4_nearest_O_Å": [1.939, 1.937, 1.939], "mean_distance_from_Na_to_its_4_nearest_O_Å": [2.281, 2.282, 2.297]}}}, "run_times": ["HSE06 relaxation and search for lower states of the perfect supercell, in the DFT code (144 atoms): 24 s on one H200.", "HSE06 relaxation and search for lower states, in the DFT code, 2 runs (145 atoms): 30 to 35 s each on one H100.", "HSE06 relaxations and searches for lower states under strain of the perfect supercell, in the DFT code (144 atoms): 37 s on one H100.", "HSE06 relaxations and searches for lower states under strain of the perfect supercell, in the DFT code, 3 runs (144 atoms): 38 to 68 s each on one H200.", "HSE06 relaxations and searches for lower states under strain, in the DFT code (145 atoms): 139 s on one H100.", "DD-r²SCAN relaxation and search for lower states of the perfect supercell, in the DFT code (144 atoms): 47 s on one H200.", "DD-r²SCAN relaxation and search for lower states, in the DFT code (145 atoms): 52 s on one H100.", "r²SCAN relaxation and search for lower states of the perfect supercell, in the DFT code (144 atoms): 97 s on 8 vCPUs (AMD EPYC).", "r²SCAN relaxation and search for lower states, in the DFT code (145 atoms): 139 s on 8 vCPUs (AMD EPYC 9755)."]}